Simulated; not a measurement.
{"material": "P6₃/mmc Ti₂GaN(0001) on I-42d CuGaSe₂(110)", "family": "metals on semiconductors and insulators", "design": {"substrate": "CuGaSe2", "film": "Ti2GaN", "fit": 1}, "method": "One abrupt interface between two stoichiometric slabs in vacuum, at 0 K, with the film strained to the substrate. Indices are on the axes of each space group's standard setting. Each crystal was relaxed beforehand in r²SCAN+rVV10 in VASP. The learned potential PET-MAD ranked its faces and endings, and with D3 chose the arrangement, and but for magnetic metals and some other magnets set the film's thinning and inner displacements and each slab's far face, which DFT holds as they are. r²SCAN+rVV10 in our DFT code (PAW, 480 eV, dipole correction) relaxed up to 6 Å on each side of the interface, and the same atoms of each slab alone, for up to three pairs of endings. The values are those of the pair with the highest work of separation less the cost of its two cuts, which is the potential's less what the bare slabs gain in DFT. Band edges are those of the unstrained bulk crystals in HSE06, plus any spin–orbit shift from r²SCAN in VASP, lined up by the atoms' potentials in each slab's middle, and followed to the interface along any field there.", "check_against_measurements": {"summary": "The barriers were compared with published measurements on 249 pairs, whatever face was measured and with a pair's two barriers related by its measured gap, and were 0.45 eV off for electrons and 0.53 for holes (root mean square), with the largest misses on wide gaps. Their differences between two substrates under one metal beat predicting none, though for electrons only narrowly without the gaps of over 5 eV, but those between two metals on one substrate didn't: they were 0.44 eV off against 0.38, though 70% of those measured at 0.2 eV or more had the right sign. The works were compared with those of 62 pairs, mostly from liquid drops on ceramics or glass and then raised by 28% (the median by which the solid metals' calculated surface energies exceed their liquids' measured surface tensions), and were 0.76 J/m² too high on average, most of all on nitrides, SiC and diamond, and their differences were worse than predicting none (1.04 against 0.54 J/m²). The dipole is unchecked. Where two metals' barriers were calculated to differ by 0.65 eV or more, the measured difference was typically a third of that, so a ranking of metals is the calculation's, and may not hold in real contacts. The 25 electron barriers that were calculated at 0.6 eV or less, with 1.5 eV or more for holes, were 0.5 eV too low on average. About a fifth of the library was added after this comparison: most of its magnets, ordered alloys and semimetals, every crystal of over 24 atoms, and those with Pr, Nd or a noble gas. Eleven electron barriers with those metals, seven of them Cr's, were then 0.77 eV off, or 0.43 without Cr on BN, which was 2.2 eV too low. Three more were stopped unfinished.", "properties": {"electron barrier": {"bar": "missed, with an error in a change of substrate of 0.63 eV, against a bar of 0.40 and 1.31 for predicting no change", "least_change_taken_as_resolved": "0.65 eV"}, "hole barrier": {"bar": "missed, with an error in a change of substrate of 0.80 eV, against a bar of 0.40 and 1.71 for predicting no change", "least_change_taken_as_resolved": "0.8 eV"}}, "failed": {"a barrier's change between two metals on one substrate": "an error of 0.44 eV, against a bar of 0.40 and 0.38 for predicting no change", "work of separation": "an error in a change of 1.04 J/m², against a bar of 0.45 and 0.54 for predicting no change"}}, "known_limit": "Against measurements of liquid metals on crystals with a gap, this method's works of separation did worse than predicting no change. They are those of ideal, clean faces, and can be many times the measured ones, above all on diamond, SiC and nitrides. Our DFT code often warns that a k-mesh, which is shifted off Γ, lacks the crystal's symmetry. For 107 bulk crystals with that warning, the HSE06 gaps were within 0.1 eV of VASP's. Its effect on the slabs is untested.", "warnings": ["Nothing tests how far the two crystals would react in time, or whether this interface could be grown. Other faces, endings or oxygen contents can give very different values."], "caution": "Some of these results are doubtful; see the notes after them.", "substrate": {"formula": "CuGaSe2", "space_group": "I-42d", "lattice_lengths_A": [5.594, 5.594, 11.04], "face": "(110)", "cells_in_the_ending": 1, "outer_planes_before_relaxing": "CuGaSe₂, CuGaSe₂ at 2.0 Å", "on_the_relaxed_bare_face": "each element's outermost atom lies at a depth of 0.0 Å for Se, 0.9 Å for Ga and 0.9 Å for Cu", "hse06_gap_eV": 1.36, "r2scan_rvv10_gap_without_spin_orbit_coupling_eV": 0.59, "spin_orbit_coupling_included": true, "bare_ionisation_energy_eV": 5.6, "bare_electron_affinity_eV": 4.23}, "film": {"formula": "Ti2GaN", "space_group": "P6_3/mmc", "lattice_lengths_A": [2.993, 2.993, 13.243], "face": "(0001)", "cells_in_the_ending": 1, "outer_planes_before_relaxing": "Ti, N at 1.2 Å, Ti at 2.3 Å", "on_the_relaxed_bare_face": "each element's outermost atom lies at a depth of 0.0 Å for Ti, 1.1 Å for N and 4.4 Å for Ga", "note": "The lattice lengths are the unstrained crystal's, and the bare levels the strained film's.", "bare_work_function_eV": 4.88}, "fit": "11 cells of Ti₂GaN(0001) on 2 of CuGaSe₂(110), with [5-4-10] along [1-10], in 87.3 Å² and 184 atoms; the film is strained by +4.1% and −1.7% in the plane and −0.7% along its normal", "values": {"electron_barrier_eV": 0.0, "hole_barrier_eV": 1.36, "work_of_separation_J_per_m2": 2.87, "shortest_distance_across_A": 2.5, "interface_dipole_eV": 0.65}, "standard_errors": {"electron_barrier_eV": 0.2, "hole_barrier_eV": 0.2, "interface_dipole_eV": 0.2}, "definitions": {"electron_barrier_eV": "The substrate's conduction edge less the Fermi level.", "hole_barrier_eV": "The Fermi level less the substrate's valence edge.", "work_of_separation_J_per_m2": "The energy to part the interface into two relaxed slabs, with the film still strained.", "shortest_distance_across_A": "The shortest distance between an atom of the substrate and one of the film.", "interface_dipole_eV": "How far joining raises the film's levels against the substrate's, from where a common vacuum level puts them.", "standard_errors": "Rough allowances for tied endings, a field in a slab, charge in r²SCAN's bands or a semimetal's gap on the k-mesh. They aren't statistical, and leave out the method's own error."}, "search": ["the learned potential PET-MAD, with D3's dispersion, relaxed 64 placings of 2 pairs of endings, and has a work of separation of 3.24 J/m² for this one", "CuGaSe₂ ends, before relaxing and in one cell of its face, in CuGaSe₂, CuGaSe₂ at 2.0 Å", "Ti₂GaN ends, before relaxing and in one cell of its face, in Ti, N at 1.2 Å, Ti at 2.3 Å"], "other_endings": [], "bonding": "shortest distance across 2.50 Å (Ti–Se, the film's atom first); contacts within 1.17 times their covalent radii and 0.7 Å of both atoms' shortest: Ti–Se 13.7 per nm² at 2.50–2.88 Å, Ti–Cu 5.7 per nm² at 2.52–2.83 Å, Ti–Ga 6.9 per nm² at 2.56–3.06 Å", "structure": {"cell_A": [[4.608, 6.431, 0.0], [-8.974, 6.431, 0.0], [0.0, 0.0, 50.4]], "symbols": "Se Cu Ga Se Se Cu Ga Se Se Cu Ga Se Se Cu Ga Se Se Cu Ga Se Se Cu Ga Se Se Cu Ga Se Se Cu Ga Se Se Cu Ga Se Se Cu Ga Se Se Cu Ga Se Se Cu Ga Se Se Cu Ga Se Se Cu Ga Se Se Cu Ga Se Se Cu Ga Se Se Cu Ga Se Se Cu Ga Se Se Cu Ga Se Se Cu Ga Se Se Cu Ga Se Se Cu Ga Se Se Cu Ga Se Se Cu Ga Se Ga Ti N Ti Ga Ti N Ti Ga Ti N Ti Ga Ti N Ti Ga Ti N Ti Ga Ti N Ti Ga Ti N Ti Ga Ti N Ti Ga Ti N Ti Ga Ti N Ti Ga Ti N Ti Ga Ti N Ti Ga Ti N Ti Ga Ti N Ti Ga Ti N Ti Ga Ti N Ti Ga Ti N Ti Ga Ti N Ti Ga Ti N Ti Ga Ti N Ti Ga Ti N Ti Ga Ti N Ti", "substrate_atoms": 96, "positions_from_the_learned_potential_A": [[-1.15, 5.7, 7.94], [-3.68, 9.84, 8.55], [-5.9, 6.82, 8.52], [-5.58, 8.9, 7.6], [0.1, 2.42, 9.96], [-6.47, 9.46, 9.74], [-2.25, 6.43, 9.94], [2.31, 5.52, 9.95], [-5.54, 8.83, 11.89], [-5.59, 6.42, 11.9], [-3.25, 9.66, 11.91], [-1.07, 5.65, 11.93], [2.34, 5.64, 13.88], [-2.18, 6.43, 13.89], [2.3, 3.22, 13.89], [0.02, 2.4, 13.91], [-1.07, 5.61, 15.85], [-3.27, 9.65, 15.87], [-5.58, 6.43, 15.87], [-5.54, 8.85, 15.88], [0.04, 2.42, 17.83], [2.3, 3.22, 17.85], [-2.18, 6.43, 17.85], [2.33, 5.61, 17.86], [-5.56, 8.83, 19.81], [-5.58, 6.43, 19.83], [-3.27, 9.65, 19.83], [-1.05, 5.64, 19.84], [2.34, 5.64, 21.79], [-2.18, 6.43, 21.8], [2.3, 3.22, 21.8], [0.02, 2.4, 21.82], [-1.07, 5.61, 23.77], [-3.27, 9.65, 23.78], [-5.58, 6.43, 23.78], [-5.54, 8.85, 23.8], [0.13, 2.41, 25.69], [-6.62, 9.66, 25.74], [-2.26, 6.46, 25.69], [2.34, 5.6, 25.77], [-5.59, 8.78, 27.68], [-5.65, 6.39, 27.93], [-3.35, 9.61, 27.67], [-1.14, 5.68, 27.67], [1.35, 6.17, 29.98], [-4.78, 12.23, 29.79], [-5.7, 9.83, 29.84], [0.24, 2.88, 29.86], [-7.94, 5.7, 7.94], [-1.49, 3.41, 8.55], [0.89, 6.82, 8.52], [-3.4, 2.47, 7.6], [-2.09, 8.85, 9.96], [0.32, 9.46, 9.74], [4.54, 6.43, 9.94], [-4.49, 5.52, 9.95], [1.25, 8.83, 11.89], [1.21, 6.42, 11.9], [-1.07, 3.23, 11.91], [-7.86, 5.65, 11.93], [-4.45, 5.64, 13.88], [-0.0, 0.0, 13.89], [0.12, 9.65, 13.89], [-2.16, 8.83, 13.91], [-3.25, 12.05, 15.85], [-1.09, 3.22, 15.87], [1.21, 6.43, 15.87], [-3.36, 2.42, 15.88], [-2.14, 8.85, 17.83], [-4.49, 3.22, 17.85], [-0.0, 0.0, 17.85], [-4.47, 5.61, 17.86], [1.23, 8.83, 19.81], [1.21, 6.43, 19.83], [-1.09, 3.22, 19.83], [-7.84, 5.64, 19.84], [-4.45, 5.64, 21.79], [-0.0, 0.0, 21.8], [-4.49, 3.22, 21.8], [-2.16, 8.83, 21.82], [-3.25, 12.05, 23.77], [-1.09, 3.22, 23.78], [1.21, 6.43, 23.78], [-3.36, 2.42, 23.8], [-2.11, 8.88, 25.76], [-4.5, 3.32, 25.67], [-4.35, 12.85, 25.76], [-4.54, 5.69, 25.85], [-3.24, 2.43, 27.53], [1.14, 6.47, 27.59], [-0.98, 3.27, 27.62], [-3.37, 12.07, 27.87], [-4.79, 5.18, 29.87], [-2.03, 5.41, 29.87], [-3.31, 2.78, 29.86], [-2.58, 8.79, 29.91], [4.03, 6.57, 42.8], [-0.98, 1.89, 40.65], [0.66, 1.3, 39.51], [4.02, 6.56, 38.37], [-0.98, 1.86, 36.25], [4.0, 6.56, 34.12], [0.64, 1.28, 32.97], [-0.99, 1.86, 31.82], [1.14, 5.99, 42.8], [0.74, 7.73, 40.65], [2.38, 7.14, 39.51], [1.13, 5.97, 38.37], [0.74, 7.71, 36.25], [1.12, 5.95, 34.1], [2.37, 7.13, 32.98], [0.75, 7.73, 31.89], [0.28, 3.07, 42.8], [-0.12, 4.81, 40.65], [1.52, 4.22, 39.51], [0.27, 3.05, 38.37], [-0.12, 4.78, 36.25], [0.26, 3.04, 34.08], [1.51, 4.2, 32.95], [-0.13, 4.8, 31.72], [-0.89, 8.33, 42.8], [-1.28, 10.07, 40.65], [-4.26, 3.05, 39.51], [-0.9, 8.31, 38.37], [-1.29, 10.05, 36.25], [-0.9, 8.31, 34.12], [0.34, 9.49, 33.02], [-1.26, 10.04, 31.76], [-1.75, 5.41, 42.8], [-2.14, 7.15, 40.65], [-0.51, 6.56, 39.51], [-1.76, 5.39, 38.37], [-2.15, 7.12, 36.25], [-1.75, 5.37, 34.09], [-0.51, 6.54, 32.96], [-2.14, 7.15, 31.88], [-2.61, 2.48, 42.8], [-3.0, 4.23, 40.65], [-1.37, 3.64, 39.51], [-2.62, 2.47, 38.37], [-3.01, 4.2, 36.25], [-2.61, 2.47, 34.11], [-1.37, 3.63, 32.93], [-3.05, 4.27, 31.89], [-2.92, 10.67, 42.8], [-7.92, 5.98, 40.65], [-6.28, 5.39, 39.51], [-2.93, 10.65, 38.37], [-7.92, 5.95, 36.25], [-2.9, 10.65, 34.12], [-6.27, 5.38, 32.97], [-7.94, 5.97, 31.91], [-3.78, 7.74, 42.8], [-4.17, 9.49, 40.65], [-2.54, 8.9, 39.51], [-3.79, 7.73, 38.37], [-4.17, 9.46, 36.25], [-3.79, 7.73, 34.13], [-2.52, 8.91, 33.02], [-4.15, 9.49, 31.88], [-4.64, 4.82, 42.8], [-5.03, 6.56, 40.65], [-3.4, 5.98, 39.51], [-4.65, 4.8, 38.37], [-5.03, 6.54, 36.25], [-4.65, 4.81, 34.12], [-3.41, 6.01, 32.98], [-5.08, 6.59, 31.89], [-5.81, 10.08, 42.8], [2.77, 5.39, 40.65], [-4.56, 11.24, 39.51], [-5.81, 10.07, 38.37], [2.77, 5.37, 36.25], [-5.83, 10.07, 34.13], [-4.55, 11.23, 33.02], [2.8, 5.35, 31.86], [-6.67, 7.16, 42.8], [-7.06, 8.9, 40.65], [-5.42, 8.31, 39.51], [-6.67, 7.14, 38.37], [-7.06, 8.88, 36.25], [-6.69, 7.15, 34.12], [-5.42, 8.34, 33.03], [-7.06, 8.87, 31.87]], "relaxed_positions_A": [[-1.15, 5.7, 7.94], [-3.68, 9.84, 8.55], [-5.9, 6.82, 8.52], [-5.58, 8.9, 7.6], [0.1, 2.42, 9.96], [-6.47, 9.46, 9.74], [-2.25, 6.43, 9.94], [2.31, 5.52, 9.95], [-5.54, 8.83, 11.89], [-5.59, 6.42, 11.9], [-3.25, 9.66, 11.91], [-1.07, 5.65, 11.93], [2.34, 5.64, 13.88], [-2.18, 6.43, 13.89], [2.3, 3.22, 13.89], [0.02, 2.4, 13.91], [-1.07, 5.61, 15.85], [-3.27, 9.65, 15.87], [-5.58, 6.43, 15.87], [-5.54, 8.85, 15.88], [0.04, 2.42, 17.83], [2.3, 3.22, 17.85], [-2.18, 6.43, 17.85], [2.33, 5.61, 17.86], [-5.56, 8.83, 19.81], [-5.58, 6.43, 19.83], [-3.27, 9.65, 19.83], [-1.05, 5.64, 19.84], [2.34, 5.64, 21.79], [-2.18, 6.43, 21.8], [2.3, 3.22, 21.8], [0.02, 2.4, 21.82], [-1.07, 5.61, 23.77], [-3.27, 9.65, 23.78], [-5.58, 6.43, 23.78], [-5.54, 8.85, 23.8], [0.11, 2.41, 25.69], [-6.64, 9.66, 25.73], [-2.24, 6.44, 25.72], [2.34, 5.6, 25.77], [-5.59, 8.81, 27.68], [-5.66, 6.42, 27.86], [-3.32, 9.6, 27.68], [-1.13, 5.68, 27.7], [1.34, 6.18, 30.0], [-4.77, 12.23, 29.81], [-5.73, 9.83, 29.88], [0.23, 2.89, 29.87], [-7.94, 5.7, 7.94], [-1.49, 3.41, 8.55], [0.89, 6.82, 8.52], [-3.4, 2.47, 7.6], [-2.09, 8.85, 9.96], [0.32, 9.46, 9.74], [4.54, 6.43, 9.94], [-4.49, 5.52, 9.95], [1.25, 8.83, 11.89], [1.21, 6.42, 11.9], [-1.07, 3.23, 11.91], [-7.86, 5.65, 11.93], [-4.45, 5.64, 13.88], [0.0, 0.0, 13.89], [0.12, 9.65, 13.89], [-2.16, 8.83, 13.91], [-3.25, 12.05, 15.85], [-1.09, 3.22, 15.87], [1.21, 6.43, 15.87], [-3.36, 2.42, 15.88], [-2.14, 8.85, 17.83], [-4.49, 3.22, 17.85], [0.0, 0.0, 17.85], [-4.47, 5.61, 17.86], [1.23, 8.83, 19.81], [1.21, 6.43, 19.83], [-1.09, 3.22, 19.83], [-7.84, 5.64, 19.84], [-4.45, 5.64, 21.79], [0.0, 0.0, 21.8], [-4.49, 3.22, 21.8], [-2.16, 8.83, 21.82], [-3.25, 12.05, 23.77], [-1.09, 3.22, 23.78], [1.21, 6.43, 23.78], [-3.36, 2.42, 23.8], [-2.1, 8.87, 25.73], [-4.49, 3.3, 25.7], [-4.34, 12.85, 25.78], [-4.53, 5.67, 25.82], [-3.26, 2.43, 27.56], [1.14, 6.48, 27.6], [-0.99, 3.25, 27.67], [-3.34, 12.07, 27.87], [-4.8, 5.2, 29.86], [-2.14, 5.46, 29.87], [-3.59, 2.8, 29.89], [-2.64, 8.79, 29.93], [4.02, 6.56, 42.84], [-0.98, 1.87, 40.69], [0.66, 1.28, 39.56], [4.01, 6.54, 38.41], [-0.98, 1.85, 36.29], [4.0, 6.56, 34.16], [0.64, 1.28, 33.01], [-0.96, 1.85, 31.83], [1.13, 5.98, 42.84], [0.74, 7.72, 40.69], [2.38, 7.13, 39.56], [1.12, 5.96, 38.41], [0.74, 7.69, 36.29], [1.12, 5.94, 34.13], [2.38, 7.14, 33.01], [0.75, 7.72, 31.93], [0.27, 3.05, 42.84], [-0.12, 4.8, 40.69], [1.52, 4.21, 39.56], [0.27, 3.04, 38.41], [-0.12, 4.77, 36.29], [0.25, 3.05, 34.13], [1.51, 4.2, 32.96], [-0.12, 4.82, 31.75], [-0.9, 8.31, 42.84], [-1.29, 10.06, 40.69], [-4.26, 3.04, 39.56], [-0.9, 8.3, 38.41], [-1.29, 10.03, 36.29], [-0.9, 8.32, 34.15], [0.36, 9.49, 33.05], [-1.25, 10.03, 31.78], [-1.76, 5.39, 42.84], [-2.15, 7.13, 40.69], [-0.51, 6.55, 39.56], [-1.76, 5.37, 38.41], [-2.15, 7.11, 36.29], [-1.74, 5.37, 34.13], [-0.52, 6.55, 32.99], [-2.14, 7.17, 31.88], [-2.62, 2.47, 42.84], [-3.01, 4.21, 40.69], [-1.37, 3.62, 39.56], [-2.62, 2.45, 38.41], [-3.01, 4.19, 36.29], [-2.61, 2.47, 34.15], [-1.36, 3.62, 32.95], [-3.01, 4.28, 31.92], [-2.93, 10.65, 42.84], [-7.93, 5.96, 40.69], [-6.29, 5.38, 39.56], [-2.93, 10.64, 38.41], [-7.93, 5.94, 36.29], [-2.9, 10.65, 34.15], [-6.26, 5.38, 33.0], [-7.91, 5.99, 31.93], [-3.79, 7.73, 42.84], [-4.18, 9.47, 40.69], [-2.54, 8.88, 39.56], [-3.79, 7.71, 38.41], [-4.18, 9.45, 36.29], [-3.79, 7.72, 34.18], [-2.52, 8.91, 33.04], [-4.14, 9.5, 31.89], [-4.65, 4.81, 42.84], [-5.04, 6.55, 40.69], [-3.4, 5.96, 39.56], [-4.65, 4.79, 38.41], [-5.04, 6.52, 36.29], [-4.65, 4.81, 34.14], [-3.41, 6.02, 33.01], [-5.07, 6.63, 31.9], [-5.81, 10.07, 42.84], [2.77, 5.38, 40.69], [-4.57, 11.22, 39.56], [-5.82, 10.05, 38.41], [2.77, 5.35, 36.29], [-5.83, 10.07, 34.16], [-4.53, 11.24, 33.04], [2.82, 5.38, 31.89], [-6.67, 7.14, 42.84], [-7.07, 8.89, 40.69], [-5.43, 8.3, 39.56], [-6.68, 7.13, 38.41], [-7.07, 8.86, 36.29], [-6.69, 7.15, 34.17], [-5.42, 8.35, 33.06], [-7.06, 8.85, 31.9]], "largest_force_eV_per_A": 0.029}, "notes_on_the_results": {"warnings": ["The Fermi level has reached r²SCAN's own conduction band, whose carriers hold it back, so the barriers are less sure. The edges are read just behind the relaxed atoms.", "The crystals have begun to react or mix, and the values include that. These atoms have lost at least half of their shortest bonds to their own crystal, and are bonded to the other: 1 Se of CuGaSe₂ (from Cu to Ti)."]}, "run_times": ["structure search with the learned potential PET-MAD and D3 (184 atoms): 294 s on 16 vCPUs (Intel Xeon).", "r²SCAN+rVV10 potentials and edges of a bulk crystal in our DFT code (8 atoms): 7 s on 16 vCPUs (AMD EPYC).", "HSE06 band edges of a bulk crystal in our DFT code (8 atoms): 14 s on 16 vCPUs (AMD EPYC).", "r²SCAN+rVV10 relaxation of a slab in our DFT code, 3 runs (88 to 184 atoms): 54 to 766 s each on 16 vCPUs (AMD EPYC).", "r²SCAN+rVV10 single point of a slab in our DFT code (184 atoms): 444 s on 60 vCPUs (Intel Xeon).", "r²SCAN+rVV10 single point of a slab in our DFT code, 2 runs (88 to 96 atoms): 124 to 227 s each on 16 vCPUs (AMD EPYC)."]}